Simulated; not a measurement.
{"material": "I4/mmm VNi₃(101) on C2/m BiS₂(10-1)", "family": "metals on semiconductors and insulators", "design": {"substrate": "BiS2", "film": "VNi3", "fit": 1}, "method": "One abrupt interface between two stoichiometric slabs in vacuum, at 0 K, with the film strained to the substrate. Indices are on the axes of each space group's standard setting. Each crystal was relaxed beforehand in r²SCAN+rVV10 in VASP. The learned potential PET-MAD ranked its faces and endings, and with D3 chose the arrangement, and but for magnetic metals and some other magnets set the film's thinning and inner displacements and each slab's far face, which DFT holds as they are. r²SCAN+rVV10 in our DFT code (PAW, 480 eV, dipole correction) relaxed up to 6 Å on each side of the interface, and the same atoms of each slab alone, for up to three pairs of endings. The values are those of the pair with the highest work of separation less the cost of its two cuts, which is the potential's less what the bare slabs gain in DFT. That pair's bare substrate is then looked up in a table, made once beforehand, of the slabs that this library's calculations relaxed for the same cut of that face. The lowest in the same cell and on the same k-mesh is taken, unless one on another mesh, or in a smaller cell that tiles this one, is clearly lower. Any with more paired anions is passed over. The table's slab is run as it stands, in this cell and on this k-mesh, and here it's 0.26 J/m² lower than the search's own. So the work of separation, the substrate's bare levels and the dipole are that slab's. The bare film is the search's own, and may not be its lowest. The field that carries the joined cell's band edges to the interface is still fitted with the search's own slab. Band edges are those of the unstrained bulk crystals in HSE06, plus any spin–orbit shift, lined up by the atoms' potentials in each slab's middle, and followed to the interface along any field there. The spin–orbit shifts of BiS₂ are HSE06's own, on that build. They're how far the whole zone's edges move, against the mean potential, when the coupling is turned on.", "check_against_measurements": {"summary": "The barriers were compared with published measurements on 249 pairs, whatever face was measured and with a pair's two barriers related by its measured gap, and were 0.45 eV off for electrons and 0.53 for holes (root mean square), with the largest misses on wide gaps. Their differences between two substrates under one metal beat predicting none, though for electrons only narrowly without the gaps of over 5 eV, but those between two metals on one substrate didn't: they were 0.44 eV off against 0.38, though 70% of those measured at 0.2 eV or more had the right sign. The works were compared with those of 62 pairs, mostly from liquid drops on ceramics or glass and then raised by 28% (the median by which the solid metals' calculated surface energies exceed their liquids' measured surface tensions), and were 0.76 J/m² too high on average, most of all on nitrides, SiC and diamond, and their differences were worse than predicting none (1.04 against 0.54 J/m²). The dipole is unchecked. Where two metals' barriers were calculated to differ by 0.65 eV or more, the measured difference was typically a third of that, so a ranking of metals is the calculation's, and may not hold in real contacts. The 25 electron barriers that were calculated at 0.6 eV or less, with 1.5 eV or more for holes, were 0.5 eV too low on average. About a fifth of the library was added after this comparison: most of its magnets, ordered alloys and semimetals, every crystal of over 24 atoms, and those with Pr, Nd or a noble gas. Eleven electron barriers with those metals, seven of them Cr's, were then 0.77 eV off, or 0.43 without Cr on BN, which was 2.2 eV too low. Three more were stopped unfinished.", "properties": {"electron barrier": {"bar": "missed, with an error in a change of substrate of 0.63 eV, against a bar of 0.40 and 1.31 for predicting no change", "least_change_taken_as_resolved": "0.65 eV"}, "hole barrier": {"bar": "missed, with an error in a change of substrate of 0.80 eV, against a bar of 0.40 and 1.71 for predicting no change", "least_change_taken_as_resolved": "0.8 eV"}}, "failed": {"a barrier's change between two metals on one substrate": "an error of 0.44 eV, against a bar of 0.40 and 0.38 for predicting no change", "work of separation": "an error in a change of 1.04 J/m², against a bar of 0.45 and 0.54 for predicting no change"}}, "known_limit": "Against measurements of liquid metals on crystals with a gap, this method's works of separation did worse than predicting no change. They are those of ideal, clean faces, and can be many times the measured ones, above all on diamond, SiC and nitrides. Our DFT code often warns that a k-mesh, which is shifted off Γ, lacks the crystal's symmetry. For 107 bulk crystals with that warning, the HSE06 gaps were within 0.1 eV of VASP's. Its effect on the slabs is untested.", "warnings": ["Nothing tests how far the two crystals would react in time, or whether this interface could be grown. Other faces, endings or oxygen contents can give very different values."], "caution": "Some of these results are doubtful; see the notes after them.", "substrate": {"formula": "BiS2", "space_group": "C2/m", "lattice_lengths_A": [15.838, 4.023, 11.448], "face": "(10-1)", "cells_in_the_ending": 1, "outer_planes_before_relaxing": "Bi, S at 0.4 Å, S at 0.9 Å, BiS at 1.4 Å", "on_the_relaxed_bare_face": "each element's outermost atom lies at a depth of 0.0 Å for S and 0.8 Å for Bi", "hse06_gap_eV": 1.23, "r2scan_rvv10_gap_without_spin_orbit_coupling_eV": 1.36, "spin_orbit_coupling_included": true, "bare_ionisation_energy_eV": 6.05, "bare_electron_affinity_eV": 4.83}, "film": {"formula": "VNi3", "space_group": "I4/mmm", "lattice_lengths_A": [3.484, 3.484, 7.109], "face": "(101)", "cells_in_the_ending": 1, "outer_planes_before_relaxing": "Ni, V at 0.8 Å, Ni at 1.6 Å, Ni at 2.3 Å", "on_the_relaxed_bare_face": "each element's outermost atom lies at a depth of 0.0 Å for Ni and 0.7 Å for V", "note": "The lattice lengths are the unstrained crystal's, and the bare levels the strained film's.", "bare_work_function_eV": 4.67}, "fit": "7 cells of VNi₃(101) on 2 of BiS₂(10-1), with [10-1] along [010], in 102.3 Å² and 208 atoms; the film is strained by +4.3% and +1.6% in the plane and −2.5% along its normal", "values": {"electron_barrier_eV": 0.68, "hole_barrier_eV": 0.55, "work_of_separation_J_per_m2": 3.46, "shortest_distance_across_A": 2.12, "interface_dipole_eV": -0.84}, "standard_errors": {}, "definitions": {"electron_barrier_eV": "The substrate's conduction edge less the Fermi level.", "hole_barrier_eV": "The Fermi level less the substrate's valence edge.", "work_of_separation_J_per_m2": "The energy to part the interface into two relaxed slabs, with the film still strained.", "shortest_distance_across_A": "The shortest distance between an atom of the substrate and one of the film.", "interface_dipole_eV": "How far joining raises the film's levels against the substrate's, from where a common vacuum level puts them."}, "search": ["the learned potential PET-MAD, with D3's dispersion, relaxed 30 placings of 3 pairs of endings, and has a work of separation of 3.73 J/m² for this one, against its own bare slabs", "BiS₂ ends, before relaxing and in one cell of its face, in Bi, S at 0.4 Å, S at 0.9 Å, BiS at 1.4 Å", "VNi₃ ends, before relaxing and in one cell of its face, in Ni, V at 0.8 Å, Ni at 1.6 Å, Ni at 2.3 Å"], "other_endings": ["with VNi₃ ending in Ni, Ni at 0.8 Å, V at 1.6 Å, Ni at 2.3 Å, the search's own cells rank 0.39 J/m² behind in the same DFT, and that pair was taken no further", "with VNi₃ ending in V, Ni at 0.8 Å, Ni at 1.6 Å, Ni at 2.3 Å, the search's own cells rank 0.54 J/m² behind in the same DFT, and that pair was taken no further"], "bonding": "shortest distance across 2.12 Å (Ni–S, the film's atom first); contacts within 1.17 times their covalent radii and 0.7 Å of both atoms' shortest: Ni–S 15.6 per nm² at 2.12–2.67 Å, V–S 8.8 per nm² at 2.24–2.45 Å, Ni–Bi 9.8 per nm² at 2.62–3.00 Å, V–Bi 3.9 per nm² at 2.84–2.97 Å", "structure": {"cell_A": [[-8.047, 0.0, 0.0], [-4.023, -12.718, 0.0], [0.0, 0.0, 48.0]], "symbols": "Bi S S Bi S S S S Bi S S Bi Bi S S Bi S S S S Bi S S Bi Bi S S Bi S S S S Bi S S Bi Bi S S Bi S S S S Bi S S Bi Bi S S Bi S S S S Bi S S Bi Bi S S Bi S S S S Bi S S Bi Bi S S Bi S S S S Bi S S Bi Bi S S Bi S S S S Bi S S Bi Ni Ni V Ni Ni Ni V Ni Ni Ni V Ni Ni Ni V Ni Ni Ni V Ni Ni Ni V Ni Ni Ni V Ni Ni Ni V Ni Ni Ni V Ni Ni Ni V Ni Ni Ni V Ni Ni Ni V Ni Ni Ni V Ni Ni Ni V Ni Ni Ni V Ni Ni Ni V Ni Ni Ni V Ni Ni Ni V Ni Ni Ni V Ni Ni Ni V Ni Ni Ni V Ni Ni Ni V Ni Ni Ni V Ni Ni Ni V Ni Ni Ni V Ni Ni Ni V Ni Ni Ni V Ni Ni Ni V Ni", "substrate_atoms": 96, "positions_from_the_learned_potential_A": [[-8.03, -11.44, 7.01], [-8.07, -7.67, 6.83], [-8.06, -1.04, 7.58], [-6.07, -6.65, 8.21], [-8.05, -4.45, 8.2], [-6.02, -11.15, 8.82], [-6.04, -9.33, 9.73], [-4.02, -3.64, 10.1], [-6.03, -1.57, 10.17], [-4.02, -6.88, 10.77], [-4.02, -12.57, 11.24], [-8.05, -9.32, 11.77], [-6.04, -5.7, 12.34], [-6.04, -2.41, 12.73], [-6.04, -8.14, 13.28], [-8.05, -0.75, 13.7], [-6.04, -11.37, 13.83], [-8.05, -5.62, 14.35], [-8.05, -3.79, 15.28], [-6.04, -10.76, 15.81], [-4.02, -8.66, 15.94], [-6.04, -1.28, 16.36], [-6.04, -7.01, 16.91], [-6.04, -3.72, 17.3], [-8.05, -0.16, 18.0], [-8.05, -9.6, 18.39], [-8.05, -2.6, 18.94], [-6.04, -7.94, 19.36], [-8.05, -5.84, 19.49], [-6.04, -0.09, 20.02], [-6.04, -10.98, 20.95], [-4.02, -5.23, 21.47], [-6.04, -3.13, 21.6], [-4.02, -8.46, 22.02], [-4.02, -1.47, 22.57], [-8.05, -10.91, 22.96], [-5.93, -7.23, 23.88], [-5.95, -4.1, 24.01], [-6.02, -9.8, 24.64], [-7.98, -2.56, 24.98], [-6.03, -0.39, 25.03], [-7.96, -6.96, 25.77], [-2.87, -5.47, 28.56], [-6.21, -12.25, 27.05], [-4.31, -10.37, 26.71], [-4.26, -0.98, 29.4], [-4.3, -8.27, 29.4], [-5.45, -4.61, 28.19], [-4.01, -11.44, 7.01], [-4.04, -7.67, 6.83], [-4.04, -1.04, 7.58], [-10.09, -6.65, 8.21], [-4.03, -4.45, 8.2], [-10.04, -11.15, 8.82], [-10.06, -9.33, 9.73], [-8.04, -3.64, 10.1], [-2.01, -1.57, 10.17], [-8.05, -6.88, 10.77], [-8.05, -12.57, 11.24], [-4.02, -9.32, 11.77], [-2.01, -5.7, 12.34], [-2.01, -2.41, 12.73], [-10.06, -8.14, 13.28], [-4.02, -0.75, 13.7], [-10.06, -11.37, 13.83], [-4.02, -5.62, 14.35], [-4.02, -3.79, 15.28], [-10.06, -10.76, 15.81], [-8.05, -8.66, 15.94], [-2.01, -1.28, 16.36], [-10.06, -7.01, 16.91], [-2.01, -3.72, 17.3], [-4.02, -0.16, 18.0], [-4.02, -9.6, 18.39], [-4.02, -2.6, 18.94], [-10.06, -7.94, 19.36], [-4.02, -5.84, 19.49], [-2.01, -0.09, 20.02], [-10.06, -10.98, 20.95], [-8.05, -5.23, 21.47], [-2.01, -3.13, 21.6], [-8.05, -8.46, 22.02], [-8.05, -1.47, 22.57], [-4.02, -10.91, 22.96], [-10.2, -7.37, 23.89], [-2.01, -4.07, 24.05], [-10.11, -9.85, 24.71], [-3.96, -2.32, 25.0], [-1.97, -0.4, 25.18], [-4.07, -7.04, 25.71], [-7.91, -5.09, 26.6], [-10.66, -12.52, 26.9], [-8.39, -10.01, 28.63], [-4.06, -11.7, 29.48], [-8.08, -6.48, 29.49], [-8.4, -2.61, 28.7], [-6.45, -11.78, 41.17], [-4.82, -9.97, 40.44], [-7.21, -9.97, 39.83], [-5.52, -11.78, 38.97], [-3.89, -9.97, 38.24], [-6.29, -9.97, 37.54], [-4.61, -11.78, 36.75], [-6.96, -11.78, 36.01], [-5.34, -9.97, 35.25], [-11.74, -11.78, 34.52], [-6.04, -11.79, 33.78], [-4.37, -9.96, 32.99], [-6.76, -10.0, 32.28], [-5.17, -11.77, 31.5], [-7.57, -0.87, 30.79], [-5.97, -9.95, 29.98], [-10.47, -9.97, 41.17], [-8.84, -8.15, 40.44], [-3.19, -8.15, 39.83], [-9.54, -9.97, 38.97], [-7.92, -8.15, 38.24], [-10.32, -8.15, 37.54], [-8.64, -9.97, 36.75], [-10.98, -9.97, 36.01], [-9.37, -8.15, 35.25], [-7.72, -9.97, 34.52], [-10.08, -9.95, 33.77], [-8.41, -8.16, 32.99], [-2.74, -8.08, 32.26], [-9.16, -9.98, 31.5], [-7.54, -11.79, 30.76], [-9.93, -8.19, 30.0], [-6.45, -8.15, 41.17], [-4.82, -6.33, 40.44], [-7.21, -6.33, 39.83], [-5.52, -8.15, 38.97], [-3.89, -6.33, 38.24], [-6.29, -6.33, 37.54], [-4.61, -8.15, 36.75], [-6.96, -8.15, 36.01], [-5.34, -6.33, 35.25], [-3.7, -8.14, 34.5], [-6.04, -8.14, 33.77], [-4.39, -6.31, 32.96], [-6.78, -6.34, 32.28], [-5.16, -8.16, 31.53], [-3.41, -9.92, 30.81], [-5.92, -6.38, 30.03], [-2.42, -6.33, 41.17], [-8.84, -4.52, 40.44], [-3.19, -4.51, 39.83], [-9.54, -6.33, 38.97], [-7.92, -4.52, 38.24], [-2.27, -4.52, 37.54], [-8.64, -6.33, 36.75], [-2.93, -6.33, 36.01], [-9.37, -4.51, 35.25], [-7.72, -6.33, 34.51], [-2.03, -6.32, 33.76], [-8.4, -4.51, 32.95], [-2.76, -4.54, 32.25], [-9.2, -6.32, 31.49], [-7.54, -8.25, 30.8], [-1.86, -4.36, 30.05], [-6.45, -4.52, 41.17], [-4.82, -2.7, 40.44], [-7.21, -2.7, 39.83], [-5.52, -4.52, 38.97], [-3.89, -2.7, 38.24], [-6.29, -2.7, 37.54], [-4.61, -4.52, 36.75], [-6.96, -4.51, 36.01], [-5.34, -2.7, 35.25], [-3.69, -4.52, 34.51], [-6.05, -4.53, 33.74], [-4.38, -2.72, 32.97], [-6.77, -2.7, 32.25], [-5.13, -4.51, 31.42], [-3.52, -6.27, 30.55], [-5.9, -2.67, 29.97], [-2.42, -2.7, 41.17], [-0.79, -0.88, 40.44], [-3.19, -0.88, 39.83], [-1.49, -2.7, 38.97], [-7.92, -0.88, 38.24], [-2.27, -0.88, 37.54], [-8.64, -2.7, 36.75], [-2.93, -2.7, 36.01], [-1.32, -0.88, 35.25], [-7.72, -2.71, 34.5], [-2.03, -2.71, 33.76], [-0.35, -0.87, 33.0], [-2.74, -0.88, 32.27], [-1.1, -2.66, 31.51], [-7.45, -4.5, 30.72], [-1.96, -0.85, 29.99], [-6.45, -0.88, 41.17], [-8.84, -11.78, 40.44], [-11.23, -11.78, 39.83], [-5.52, -0.88, 38.97], [-7.92, -11.78, 38.24], [-10.32, -11.78, 37.54], [-4.61, -0.88, 36.75], [-6.96, -0.88, 36.01], [-9.37, -11.78, 35.25], [-3.69, -0.89, 34.51], [-6.04, -0.89, 33.78], [-8.4, -11.78, 32.99], [-10.78, -11.8, 32.3], [-5.18, -0.89, 31.54], [-3.46, -2.71, 30.78], [-9.89, -11.81, 30.02]], "relaxed_positions_A": [[-8.03, -11.44, 7.01], [-8.07, -7.67, 6.83], [-8.06, -1.04, 7.58], [-6.07, -6.65, 8.21], [-8.05, -4.45, 8.2], [-6.02, -11.15, 8.82], [-6.04, -9.33, 9.73], [-4.02, -3.64, 10.1], [-6.03, -1.57, 10.17], [-4.02, -6.88, 10.77], [-4.02, -12.57, 11.24], [-8.05, -9.32, 11.77], [-6.04, -5.7, 12.34], [-6.04, -2.41, 12.73], [-6.04, -8.14, 13.28], [-8.05, -0.75, 13.7], [-6.04, -11.37, 13.83], [-8.05, -5.62, 14.35], [-8.05, -3.79, 15.28], [-6.04, -10.76, 15.81], [-4.02, -8.66, 15.94], [-6.04, -1.28, 16.36], [-6.04, -7.01, 16.91], [-6.04, -3.72, 17.3], [-8.05, -0.16, 18.0], [-8.05, -9.6, 18.39], [-8.05, -2.6, 18.94], [-6.04, -7.94, 19.36], [-8.05, -5.84, 19.49], [-6.04, -0.09, 20.02], [-6.04, -10.98, 20.95], [-4.02, -5.23, 21.47], [-6.04, -3.13, 21.6], [-4.02, -8.46, 22.02], [-4.02, -1.47, 22.57], [-8.05, -10.91, 22.96], [-5.97, -7.2, 23.84], [-5.96, -4.07, 24.05], [-6.04, -9.76, 24.64], [-7.99, -2.48, 24.98], [-6.02, -0.34, 25.04], [-7.97, -7.0, 25.79], [-2.95, -5.24, 28.51], [-6.14, -12.23, 27.01], [-4.26, -10.22, 26.64], [-4.19, -0.98, 29.4], [-4.2, -8.23, 29.37], [-5.56, -4.62, 28.07], [-4.01, -11.44, 7.01], [-4.04, -7.67, 6.83], [-4.04, -1.04, 7.58], [-10.09, -6.65, 8.21], [-4.03, -4.45, 8.2], [-10.04, -11.15, 8.82], [-10.06, -9.33, 9.73], [-8.04, -3.64, 10.1], [-2.01, -1.57, 10.17], [-8.05, -6.88, 10.77], [-8.05, -12.57, 11.24], [-4.02, -9.32, 11.77], [-2.01, -5.7, 12.34], [-2.01, -2.41, 12.73], [-10.06, -8.14, 13.28], [-4.02, -0.75, 13.7], [-10.06, -11.37, 13.83], [-4.02, -5.62, 14.35], [-4.02, -3.79, 15.28], [-10.06, -10.76, 15.81], [-8.05, -8.66, 15.94], [-2.01, -1.28, 16.36], [-10.06, -7.01, 16.91], [-2.01, -3.72, 17.3], [-4.02, -0.16, 18.0], [-4.02, -9.6, 18.39], [-4.02, -2.6, 18.94], [-10.06, -7.94, 19.36], [-4.02, -5.84, 19.49], [-2.01, -0.09, 20.02], [-10.06, -10.98, 20.95], [-8.05, -5.23, 21.47], [-2.01, -3.13, 21.6], [-8.05, -8.46, 22.02], [-8.05, -1.47, 22.57], [-4.02, -10.91, 22.96], [-10.22, -7.34, 23.86], [-2.0, -4.05, 24.07], [-10.11, -9.81, 24.74], [-3.96, -2.31, 25.01], [-1.98, -0.34, 25.12], [-4.09, -7.05, 25.72], [-8.01, -5.11, 26.59], [-10.62, -12.43, 26.92], [-8.36, -10.04, 28.6], [-4.13, -11.7, 29.45], [-8.15, -6.49, 29.46], [-8.38, -2.57, 28.68], [-6.43, -11.79, 41.16], [-4.8, -9.97, 40.44], [-7.19, -9.97, 39.83], [-5.5, -11.79, 38.97], [-3.88, -9.97, 38.24], [-6.28, -9.97, 37.53], [-4.6, -11.79, 36.75], [-6.94, -11.78, 36.01], [-5.33, -9.97, 35.25], [-11.74, -11.78, 34.51], [-6.05, -11.79, 33.77], [-4.37, -9.96, 32.97], [-6.76, -9.99, 32.27], [-5.16, -11.78, 31.52], [-7.54, -0.85, 30.77], [-5.94, -9.98, 29.97], [-10.45, -9.97, 41.16], [-8.82, -8.15, 40.44], [-3.17, -8.15, 39.83], [-9.53, -9.97, 38.97], [-7.9, -8.15, 38.24], [-10.3, -8.15, 37.53], [-8.62, -9.97, 36.75], [-10.96, -9.97, 36.01], [-9.35, -8.15, 35.25], [-7.72, -9.97, 34.5], [-10.08, -9.94, 33.76], [-8.4, -8.16, 32.98], [-2.74, -8.09, 32.25], [-9.16, -9.98, 31.49], [-7.54, -11.79, 30.73], [-9.91, -8.2, 29.98], [-6.43, -8.15, 41.16], [-4.8, -6.34, 40.44], [-7.19, -6.33, 39.83], [-5.5, -8.15, 38.97], [-3.88, -6.33, 38.24], [-6.28, -6.33, 37.53], [-4.6, -8.15, 36.75], [-6.94, -8.15, 36.01], [-5.33, -6.33, 35.25], [-3.69, -8.14, 34.49], [-6.04, -8.15, 33.75], [-4.39, -6.32, 32.95], [-6.77, -6.34, 32.26], [-5.15, -8.15, 31.48], [-3.42, -9.95, 30.79], [-5.95, -6.36, 29.98], [-2.41, -6.33, 41.16], [-8.82, -4.52, 40.44], [-3.17, -4.52, 39.83], [-9.53, -6.33, 38.97], [-7.9, -4.52, 38.24], [-2.25, -4.52, 37.53], [-8.62, -6.33, 36.75], [-2.92, -6.33, 36.01], [-9.35, -4.52, 35.25], [-7.72, -6.33, 34.49], [-2.04, -6.33, 33.76], [-8.4, -4.51, 32.94], [-2.75, -4.56, 32.24], [-9.18, -6.34, 31.48], [-7.53, -8.24, 30.78], [-1.78, -4.39, 30.05], [-6.43, -4.52, 41.16], [-4.8, -2.7, 40.44], [-7.19, -2.7, 39.83], [-5.5, -4.52, 38.97], [-3.88, -2.7, 38.24], [-6.28, -2.7, 37.53], [-4.6, -4.52, 36.75], [-6.94, -4.52, 36.01], [-5.33, -2.7, 35.25], [-3.7, -4.52, 34.49], [-6.05, -4.52, 33.75], [-4.37, -2.72, 32.94], [-6.77, -2.71, 32.24], [-5.13, -4.53, 31.42], [-3.51, -6.21, 30.45], [-5.94, -2.71, 29.97], [-2.41, -2.7, 41.16], [-0.78, -0.88, 40.44], [-3.17, -0.88, 39.83], [-1.48, -2.7, 38.97], [-7.9, -0.88, 38.24], [-2.25, -0.88, 37.53], [-8.62, -2.7, 36.75], [-2.92, -2.7, 36.01], [-1.31, -0.88, 35.25], [-7.72, -2.71, 34.5], [-2.03, -2.72, 33.75], [-0.35, -0.87, 32.99], [-2.73, -0.9, 32.27], [-1.1, -2.65, 31.5], [-7.44, -4.51, 30.71], [-1.93, -0.84, 29.99], [-6.43, -0.88, 41.16], [-8.82, -11.79, 40.44], [-11.22, -11.78, 39.83], [-5.5, -0.88, 38.97], [-7.9, -11.78, 38.24], [-10.3, -11.79, 37.53], [-4.6, -0.88, 36.75], [-6.94, -0.88, 36.01], [-9.35, -11.78, 35.25], [-3.7, -0.89, 34.5], [-6.05, -0.9, 33.76], [-8.39, -11.79, 32.97], [-10.77, -11.8, 32.3], [-5.16, -0.91, 31.49], [-3.46, -2.78, 30.7], [-9.9, -11.79, 30.02]], "largest_force_eV_per_A": 0.063}, "notes_on_the_results": {"warnings": ["The joined cell has rearranged, moving an atom of S in BiS₂ by 4.7 Å, and another search could end elsewhere.", "The crystals have begun to react or mix, and the values include that. These atoms have lost at least half of their shortest bonds to their own crystal, and are bonded to the other: 1 S of BiS₂ (from S to Ni), 3 S of BiS₂ (from Bi to Ni) and 2 Bi of BiS₂ (from S to Ni).", "Alone, the slab of BiS₂ has rearranged, moving an atom of Bi by 3.7 Å. Its bare levels are that slab's, and the work is measured against it.", "The method joins the film to the table's slab again only where under 0.5 J/m² of work is left, so this joined cell is the search's own, and may not be the lowest. A lower one would have a higher work, and could have another line-up and dipole.", "The comparison with measurements had each search's own bare slabs and joined cell, so it doesn't test a work that is found this way.", "The comparison with measurements had no search of the whole zone, and took every spin–orbit shift from r²SCAN, so it doesn't test how the edges of BiS₂ are found here."]}, "run_times": ["structure search with the learned potential PET-MAD and D3 (208 atoms): 485 s on 16 vCPUs (Intel Xeon).", "r²SCAN+rVV10 potentials and edges of a bulk crystal in our DFT code (12 atoms): 11 s on 16 vCPUs (Intel Xeon).", "HSE06 band edges of a bulk crystal in our DFT code (12 atoms): 14 s on 16 vCPUs (AMD EPYC).", "r²SCAN+rVV10 relaxation of a slab in our DFT code, 7 runs (96 to 208 atoms): 88 to 1,836 s each on 16 vCPUs (AMD EPYC, Intel Xeon).", "r²SCAN+rVV10 single point of a slab in our DFT code, 3 runs (208 atoms): 473 to 695 s each on 60 vCPUs (Intel Xeon).", "r²SCAN+rVV10 single point of a slab in our DFT code, 4 runs (96 to 112 atoms): 206 to 352 s each on 16 vCPUs (AMD EPYC, Intel Xeon).", "r²SCAN+rVV10 single point of the table's slab in our DFT code (96 atoms): 90 s on 16 vCPUs (Intel Xeon).", "HSE06 band edges of BiS₂, at listed points and over the zone, in our DFT code (12 atoms): 21 s on 16 vCPUs (AMD EPYC).", "HSE06 band edges of BiS₂ over the zone, without and with spin–orbit coupling, each started from r²SCAN, in our DFT code (12 atoms): 259 s on 16 vCPUs (Intel Xeon)."]}